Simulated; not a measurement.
{"formula": "Cs2LiLaAt6", "space_group": "Fm-3m", "property": "Bader charges", "method": {"name": "r²SCAN+rVV10, with Bader's analysis of the density", "program": "our DFT code", "known_error": "In our tests on over 100 crystals, our DFT code's and VASP's mean charges of an element differed by 0.01 e in the median, and by about 0.3 e at most, in perchlorates, where our DFT code's match a calculation with all the electrons."}, "notes": ["A Bader charge is not an oxidation state: in a salt it's usually smaller, and in an alloy it also counts how the atoms share the space.", "Our own script averages the atoms' charges, and gives any maximum of the density on a bond between two like atoms of a non-metal or metalloid to those atoms.", "The values leave out spin–orbit coupling.", "The remaining notes are on the crystal's structure and ground state.", "Nearly all the compounds of At from which the hull is built are copies of like elements' compounds, so a missing competing phase is likelier than usual.", "Spin–orbit coupling, left out unless a result names it, is strong in At. In our r²SCAN tests it raised four astatides' formation energies by 0.2 eV per At atom, lowered KAtF₄'s by as much, and narrowed the astatides' gaps by up to 0.9 eV.", "The gap in r²SCAN+rVV10 is typically 20 to 30% too narrow, by our tests.", "With spin–orbit coupling a gap in r²SCAN+rVV10 is usually too narrow, so it needn't be nearer the real one than the gap without."], "values": {"mean_charges_e": {"Cs": 0.85, "Li": 0.9, "La": 1.77, "At": -0.73}, "mean_basin_volumes_Å3": {"Cs": 45.6, "Li": 4.1, "La": 23.3, "At": 59.6}}, "structure": {"cell": {"a": 12.412}, "sites": [["Cs", "8c", 0.25, 0.25, 0.25], ["Li", "4a", 0, 0, 0], ["La", "4b", 0.5, 0.5, 0.5], ["At", "24e", 0.2416, 0, 0]], "relaxed_in": "r²SCAN+rVV10", "starting_structure": "a guess, made by putting other elements into another crystal's structure, with its cell estimated from like compounds, by learned potentials and a fit to DFT's volumes"}, "ground_state": {"method": "r²SCAN+rVV10", "program": "our DFT code", "energy_above_hull_meV_per_atom": 23, "magnetic_order": "none"}, "run_times": {"this_property": ["Our DFT code, r²SCAN+rVV10 single point with Bader charges (10 atoms, 5×5×5 k-mesh): 48 s on 4 vCPUs (Intel Xeon)."]}}